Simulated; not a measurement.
{"formula": "ScMnGa2", "space_group": "Cmcm", "property": "magnetocrystalline anisotropy and orbital moments", "method": {"name": "r²SCAN with spin–orbit coupling, in the projected form, by second variation, summed by tetrahedra", "program": "dft", "known_error": "On 20 ferromagnetic metals in our tests, given their measured structures and orders, it had the measured easy direction for 16 and the anisotropy constant within a factor of two for 10, but another order can reverse its sign. r²SCAN has no unique form for spins that can tilt. On 60 random magnets with small cells, in the DFT code but with smearing, older PAW data and coarser k-meshes, the spin–orbit part in its multicollinear form, which we trust less, differed from the projected form's by a median of 21%, and had the other sign for 6. In the projected form, second variation came within 10% of self-consistent runs for 56 of the 58 of those that had both."}, "notes": ["The anisotropy field is 2K/M, the magnetic hardness is √(K/μ₀M²), and the bound on the energy product is for a coercivity as large as that field.", "The anisotropy is for 0 K, and includes the dipolar energy. We haven't tested the orbital moments against measurements.", "The remaining notes are on the crystal's structure and ground state.", "r²SCAN can give a metal moments that are too large, or that the real one lacks, and can choose the wrong order."], "structure": {"cell": {"a": 4.193, "b": 10.255, "c": 6.29}, "sites": [["Sc", "4c", 0, 0.0748, 0.25], ["Mn", "4c", 0, 0.7919, 0.25], ["Ga", "8f", 0, 0.3759, 0.0507]], "relaxed_in": "r²SCAN", "starting_structure": "a guess, made by putting other elements into another crystal's structure, and relaxing or resizing it with learned potentials"}, "values": {"anisotropy_constant_MJ_per_m3": 0.18, "anisotropy_energy_meV_per_magnetic_atom": 0.076, "easy_axis": "a", "hard_axis": "b", "direction_is_clear_of_the_k_point_error": true, "anisotropy_field_T": 0.82, "magnetic_hardness_parameter": 0.86, "bound_on_the_energy_product_kJ_per_m3": 61, "spin_magnetisation_T": 0.55, "orbital_moments_μB": {"spins along a": {"Sc": -0.003, "Mn": 0.01}, "spins along c": {"Sc": -0.001, "Mn": 0.011}}}, "ground_state": {"method": "r²SCAN", "program": "dft", "energy_above_hull_meV_per_atom": 3, "magnetic_order": "ferromagnetic"}, "notes_on_the_results": {"notes": ["Spin–orbit coupling is added to the collinear state by second variation. In r²SCAN the spin moments within atomic spheres are Sc −0.18, Mn 3.52, Ga −0.05 μB.", "The easiest direction is a. Spins along c cost 0.076 meV per magnetic atom more, and along b, the hardest, 0.117. The barrier between the first two is K = 0.180 MJ/m³, to within about 0.007 from the k-points and how they are summed.", "In meV per magnetic atom, the energy along c less that along a is made of +0.080 from spin–orbit coupling in second variation with smearing, −0.003 from removing the smearing and +0.000 from the dipolar fields between the atoms (without a sample's shape). Half the change in each element's spin–orbit energy is Sc +0.007, Mn +0.087, Ga −0.016. That splits what two elements cause together equally between them, and would add up to the first part if second order were exact.", "Orbital moments are means over a site's atoms, projected on orthogonalised (Löwdin) atomic orbitals, in second variation, and positive where parallel to the atom's spin.", "The dipolar part is summed over the spin density of the run without spin–orbit coupling. It leaves out each atom's field on itself, taking an atom to be all the points that lie nearest to it.", "In its projected form, r²SCAN sees the spin density only along the direction that is being tested, so a tilt of the spins away from that direction has no exchange field.", "The finest k-mesh has 2,400 points. The directions' energies are summed on it by tetrahedra, which have no smearing but converge more slowly with the k-mesh. The density, the spin and orbital moments and the elements' shares have a Gaussian smearing of 0.1 eV. The PAW data and the cutoff, of 528 eV, are the defaults of the DFT code."]}, "run_times": {"this_property": ["r²SCAN single point (8 atoms, 300 k-points, spin-polarised): 30 s on 4 vCPUs (Intel Xeon).", "NumPy and SciPy, dipolar sum over the spin density: 4 s on 4 vCPUs (Intel Xeon).", "r²SCAN single point with force-theorem magnetic anisotropy, continued from the converged state (8 atoms, 300 k-points, 2,400-point k-mesh for the non-self-consistent bands, spin-polarised): 3.2 min on 4 vCPUs (Intel Xeon).", "Together these used 15 vCPU-minutes."]}}